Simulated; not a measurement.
{"formula": "ZnTa4Te4Se4", "space_group": "F-43m", "property": "Bader charges", "method": {"name": "r²SCAN+rVV10, with Bader's analysis of the density", "program": "our DFT code", "known_error": "In our tests on over 100 crystals, our DFT code's and VASP's mean charges of an element differed by 0.01 e in the median, and by about 0.3 e at most, in perchlorates, where our DFT code's match a calculation with all the electrons."}, "notes": ["A Bader charge is not an oxidation state: in a salt it's usually smaller, and in an alloy it also counts how the atoms share the space.", "Our own script averages the atoms' charges, and gives any maximum of the density on a bond between two like atoms of a non-metal or metalloid to those atoms.", "The values leave out spin–orbit coupling.", "The remaining notes are on the crystal's structure and ground state.", "With spin–orbit coupling a gap in r²SCAN+rVV10 is usually too narrow, so it needn't be nearer the real one than the gap without."], "caution": "The crystal's structure or ground state is in some doubt; see the notes after the results.", "structure": {"cell": {"a": 10.874}, "sites": [["Zn", "4a", 0, 0, 0], ["Ta", "16e", 0.4009, 0.4009, 0.4009], ["Te", "16e", 0.1352, 0.1352, 0.1352], ["Se", "16e", 0.6308, 0.6308, 0.6308]], "relaxed_in": "r²SCAN+rVV10", "starting_structure": "a guess, made by putting other elements into another crystal's structure, and relaxing or resizing it with learned potentials"}, "values": {"mean_charges_e": {"Zn": 0.51, "Ta": 1.44, "Te": -0.69, "Se": -0.87}, "mean_basin_volumes_Å3": {"Zn": 16.1, "Ta": 15.0, "Te": 32.6, "Se": 28.8}}, "ground_state": {"method": "r²SCAN+rVV10", "program": "our DFT code", "energy_above_hull_meV_per_atom": 0, "magnetic_order": "none"}, "notes_on_the_results": {"notes": ["The remaining notes are on the crystal's structure and ground state.", "In r²SCAN+rVV10, a gap as narrow as this crystal's is often half the real one, or less."]}, "run_times": {"this_property": ["Our DFT code, r²SCAN+rVV10 single point with Bader charges (13 atoms, 5×5×5 k-mesh): 32 s on 4 vCPUs (AMD EPYC)."]}}